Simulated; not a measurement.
{"material": "P6₃/mmc Ti₃Al(0001) on Fd-3m MgAl₂O₄(111)", "family": "metals on semiconductors and insulators", "design": {"substrate": "MgAl2O4", "film": "Ti3Al", "fit": 1}, "method": "One abrupt interface between two stoichiometric slabs in vacuum, at 0 K, with the film strained to the substrate. Indices are on the axes of each space group's standard setting. Each crystal was relaxed beforehand in r²SCAN+rVV10 in VASP. The learned potential PET-MAD ranked its faces and endings, and with D3 chose the arrangement, and but for magnetic metals and some other magnets set the film's thinning and inner displacements and each slab's far face, which DFT holds as they are. r²SCAN+rVV10 in our DFT code (PAW, 480 eV, dipole correction) relaxed up to 6 Å on each side of the interface, and the same atoms of each slab alone, for up to three pairs of endings. The values are those of the pair with the highest work of separation less the cost of its two cuts, which is the potential's less what the bare slabs gain in DFT. Band edges are those of the unstrained bulk crystals in HSE06, plus any spin–orbit shift from r²SCAN in VASP, lined up by the atoms' potentials in each slab's middle, and followed to the interface along any field there.", "check_against_measurements": {"summary": "The barriers were compared with published measurements on 249 pairs, whatever face was measured and with a pair's two barriers related by its measured gap, and were 0.45 eV off for electrons and 0.53 for holes (root mean square), with the largest misses on wide gaps. Their differences between two substrates under one metal beat predicting none, though for electrons only narrowly without the gaps of over 5 eV, but those between two metals on one substrate didn't: they were 0.44 eV off against 0.38, though 70% of those measured at 0.2 eV or more had the right sign. The works were compared with those of 62 pairs, mostly from liquid drops on ceramics or glass and then raised by 28% (the median by which the solid metals' calculated surface energies exceed their liquids' measured surface tensions), and were 0.76 J/m² too high on average, most of all on nitrides, SiC and diamond, and their differences were worse than predicting none (1.04 against 0.54 J/m²). The dipole is unchecked. Where two metals' barriers were calculated to differ by 0.65 eV or more, the measured difference was typically a third of that, so a ranking of metals is the calculation's, and may not hold in real contacts. The 25 electron barriers that were calculated at 0.6 eV or less, with 1.5 eV or more for holes, were 0.5 eV too low on average. About a fifth of the library was added after this comparison: most of its magnets, ordered alloys and semimetals, every crystal of over 24 atoms, and those with Pr, Nd or a noble gas. Eleven electron barriers with those metals, seven of them Cr's, were then 0.77 eV off, or 0.43 without Cr on BN, which was 2.2 eV too low. Three more were stopped unfinished.", "properties": {"electron barrier": {"bar": "missed, with an error in a change of substrate of 0.63 eV, against a bar of 0.40 and 1.31 for predicting no change", "least_change_taken_as_resolved": "0.65 eV"}, "hole barrier": {"bar": "missed, with an error in a change of substrate of 0.80 eV, against a bar of 0.40 and 1.71 for predicting no change", "least_change_taken_as_resolved": "0.8 eV"}}, "failed": {"a barrier's change between two metals on one substrate": "an error of 0.44 eV, against a bar of 0.40 and 0.38 for predicting no change", "work of separation": "an error in a change of 1.04 J/m², against a bar of 0.45 and 0.54 for predicting no change"}}, "known_limit": "Against measurements of liquid metals on crystals with a gap, this method's works of separation did worse than predicting no change. They are those of ideal, clean faces, and can be many times the measured ones, above all on diamond, SiC and nitrides. Our DFT code often warns that a k-mesh, which is shifted off Γ, lacks the crystal's symmetry. For 107 bulk crystals with that warning, the HSE06 gaps were within 0.1 eV of VASP's. Its effect on the slabs is untested.", "warnings": ["Nothing tests how far the two crystals would react in time, or whether this interface could be grown. Other faces, endings or oxygen contents can give very different values."], "caution": "Some of these results are doubtful; see the notes after them.", "substrate": {"formula": "MgAl2O4", "space_group": "Fd-3m", "lattice_lengths_A": [8.062, 8.062, 8.062], "face": "(111)", "cells_in_the_ending": 2, "outer_planes_before_relaxing": "Al, Mg₂ at 0.6 Å, O₈ at 1.3 Å, Al₆ at 2.3 Å", "on_the_relaxed_bare_face": "each element's outermost atom lies at a depth of 0.0 Å for Al, 0.3 Å for Mg and 0.6 Å for O", "hse06_gap_eV": 7.27, "r2scan_rvv10_gap_without_spin_orbit_coupling_eV": 6.22, "spin_orbit_coupling_included": false, "bare_ionisation_energy_eV": 5.28, "bare_electron_affinity_eV": -1.99}, "film": {"formula": "Ti3Al", "space_group": "P6_3/mmc", "lattice_lengths_A": [5.74, 5.74, 4.624], "face": "(0001)", "cells_in_the_ending": 1, "outer_planes_before_relaxing": "Ti₃Al, Ti₃Al at 2.3 Å", "on_the_relaxed_bare_face": "each element's outermost atom lies at a depth of 0.0 Å for Al and 0.1 Å for Ti", "note": "The lattice lengths are the unstrained crystal's, and the bare levels the strained film's.", "bare_work_function_eV": 4.36}, "fit": "2 cells of Ti₃Al(0001) on 2 of MgAl₂O₄(111), with [11-20] along [1-10], in 56.3 Å² and 152 atoms; the film is strained by −0.7% and −0.7% in the plane and +0.5% along its normal", "values": {"electron_barrier_eV": 2.26, "hole_barrier_eV": 5.01, "work_of_separation_J_per_m2": 2.99, "shortest_distance_across_A": 2.01, "interface_dipole_eV": 4.09}, "standard_errors": {"electron_barrier_eV": 0.28, "hole_barrier_eV": 0.28, "interface_dipole_eV": 0.28}, "definitions": {"electron_barrier_eV": "The substrate's conduction edge less the Fermi level.", "hole_barrier_eV": "The Fermi level less the substrate's valence edge.", "work_of_separation_J_per_m2": "The energy to part the interface into two relaxed slabs, with the film still strained.", "shortest_distance_across_A": "The shortest distance between an atom of the substrate and one of the film.", "interface_dipole_eV": "How far joining raises the film's levels against the substrate's, from where a common vacuum level puts them.", "standard_errors": "Rough allowances for tied endings, a field in a slab, charge in r²SCAN's bands or a semimetal's gap on the k-mesh. They aren't statistical, and leave out the method's own error."}, "search": ["the learned potential PET-MAD, with D3's dispersion, relaxed 32 placings, and has a work of separation of 2.94 J/m² for this one", "MgAl₂O₄(111) is made neutral by a partly filled outer plane, and ends, before relaxing and in 2 cells of its face, in Al, Mg₂ at 0.6 Å, O₈ at 1.3 Å, Al₆ at 2.3 Å", "Ti₃Al ends, before relaxing and in one cell of its face, in Ti₃Al, Ti₃Al at 2.3 Å"], "other_endings": [], "bonding": "shortest distance across 2.01 Å (Ti–O, the film's atom first); contacts within 1.17 times their covalent radii and 0.7 Å of both atoms' shortest: Ti–O 7.1 per nm² at 2.01–2.06 Å, Al–Al 1.8 per nm² at 2.67 Å, Ti–Al 3.6 per nm² at 2.67–2.69 Å, Ti–Mg 7.1 per nm² at 2.70–2.98 Å, Al–Mg 3.6 per nm² at 2.70–2.79 Å", "structure": {"cell_A": [[-2.85, 4.937, 0.0], [-8.551, -4.937, 0.0], [0.0, 0.0, 43.2]], "symbols": "Al Mg Mg O O O O O O O O Al Al Al Al Al Al O O O O O O O O Mg Mg Al Al Mg Mg O O O O O O O O Al Al Al Al Al Al O O O O O O O O Mg Mg Al Al Mg Mg O O O O O O O O Al Al Al Al Al Al O O O O O O O O Mg Mg Al Al Mg Mg O O O O O O O O Al Al Al Al Al Al O O O O O O O O Mg Mg Al Ti Ti Ti Al Ti Ti Ti Al Ti Ti Ti Al Ti Ti Ti Al Ti Ti Ti Al Ti Ti Ti Al Ti Ti Ti Al Ti Ti Ti Al Ti Ti Ti Al Ti Ti Ti Al", "substrate_atoms": 112, "positions_from_the_learned_potential_A": [[-5.71, 3.28, 7.07], [-8.65, 1.59, 7.45], [-2.75, 1.71, 7.52], [-7.18, -2.41, 8.15], [-4.18, -2.41, 7.87], [-8.53, -0.07, 8.15], [-4.41, 2.51, 7.86], [-9.87, -2.41, 8.19], [-2.88, -0.14, 7.85], [-2.87, 4.93, 8.18], [-5.69, 0.01, 8.19], [-4.37, -0.79, 9.16], [-4.16, 4.18, 9.18], [-5.72, 1.55, 9.16], [-9.93, -0.8, 9.05], [-7.17, -0.85, 9.02], [-8.51, -3.26, 9.05], [-2.85, -1.64, 9.94], [-8.52, -1.63, 10.13], [-6.94, 0.78, 10.29], [-7.32, -4.22, 10.28], [-5.65, -1.46, 10.29], [-1.31, 0.7, 10.28], [-4.38, 0.76, 10.23], [-2.9, 3.45, 10.28], [-8.59, 1.62, 10.86], [-2.81, 1.67, 10.91], [-8.54, -4.93, 11.46], [-5.72, -0.01, 11.48], [-5.7, 3.29, 11.97], [-8.55, -1.65, 12.02], [-4.43, -0.73, 12.7], [-1.27, -0.73, 12.7], [-5.7, 1.47, 12.7], [-10.13, -0.73, 12.7], [-6.97, -0.73, 12.7], [-8.55, -3.47, 12.7], [-5.7, -3.29, 12.83], [-2.85, 1.65, 12.83], [-1.43, 0.82, 13.8], [-7.13, -4.11, 13.8], [-2.85, 3.29, 13.8], [-7.13, 0.82, 13.8], [-4.28, 0.82, 13.8], [-5.7, -1.65, 13.8], [-0.0, -0.0, 14.78], [-5.7, -0.0, 14.78], [-4.12, 2.38, 14.9], [-4.43, -2.56, 14.9], [-2.85, 0.18, 14.9], [-6.97, -2.56, 14.9], [-1.58, 2.38, 14.9], [-8.55, 0.18, 14.9], [-2.85, -1.65, 15.55], [-8.55, -1.65, 15.55], [-5.7, -3.29, 16.13], [-2.85, 1.65, 16.13], [-0.0, -0.0, 16.71], [-5.7, -0.0, 16.71], [-1.58, 0.91, 17.36], [-6.97, -4.03, 17.36], [-2.85, 3.11, 17.36], [-7.28, 0.91, 17.36], [-4.12, 0.91, 17.36], [-5.7, -1.82, 17.36], [-2.85, -1.65, 17.48], [-8.55, -1.65, 17.48], [-7.13, -2.47, 18.46], [-4.28, -2.47, 18.46], [-8.55, 0.0, 18.46], [-4.28, 2.47, 18.46], [-1.43, 2.47, 18.46], [-2.85, -0.0, 18.46], [-5.7, -3.29, 19.43], [-2.85, 1.65, 19.43], [-9.82, -0.91, 19.56], [-1.58, -0.91, 19.56], [-8.55, -3.11, 19.56], [-4.12, -0.91, 19.56], [-7.28, -0.91, 19.56], [-5.7, 1.82, 19.56], [-8.55, -4.93, 20.25], [-5.7, -0.0, 20.08], [-5.67, 3.3, 20.74], [-8.59, -1.68, 20.79], [-5.73, -3.31, 21.35], [-2.83, 1.66, 21.37], [-7.31, -2.4, 22.03], [-6.96, 2.56, 21.94], [-8.6, -0.2, 22.03], [-4.43, 2.58, 21.98], [-9.81, -2.39, 22.08], [-2.81, -0.18, 22.03], [-8.55, -4.86, 22.22], [-5.71, -0.01, 21.98], [-4.28, -0.83, 22.95], [-4.25, 4.12, 23.2], [-5.69, 1.63, 22.95], [-10.01, -0.82, 23.22], [-7.13, -0.84, 22.97], [-8.56, -3.31, 23.27], [-5.73, 3.21, 24.17], [-8.53, -1.65, 24.23], [-6.96, 0.71, 23.99], [-10.04, 0.77, 24.35], [-5.7, -1.47, 23.97], [-1.34, 0.74, 24.36], [-4.45, 0.69, 23.99], [-2.86, 3.4, 24.08], [-8.38, 1.73, 24.67], [-3.0, 1.65, 24.63], [-5.7, -0.02, 25.12], [-10.03, 0.77, 36.03], [-1.32, 0.77, 36.03], [-8.53, -1.84, 36.02], [-2.82, 3.19, 36.13], [-4.23, 4.0, 33.79], [-9.97, -0.94, 33.79], [-2.83, 1.56, 33.79], [-8.53, -3.4, 33.74], [-9.99, 0.73, 31.44], [-1.37, 0.73, 31.44], [-8.53, -1.78, 31.44], [-2.82, 3.18, 31.44], [-4.26, 3.96, 28.98], [-9.96, -0.92, 29.02], [-2.78, 1.53, 29.25], [-8.54, -3.41, 28.92], [-10.09, 0.61, 26.44], [-1.3, 0.59, 26.44], [-8.53, -1.7, 26.25], [-2.79, 3.03, 26.92], [-4.33, 0.77, 36.03], [-7.02, 0.77, 36.03], [-5.68, 3.1, 36.02], [-5.67, -1.75, 36.13], [-7.08, -0.94, 33.79], [-4.27, -0.94, 33.79], [-8.53, 1.56, 33.79], [-5.68, 1.54, 33.74], [-4.29, 0.73, 31.44], [-7.07, 0.73, 31.44], [-5.68, 3.16, 31.44], [-5.67, -1.75, 31.44], [-7.09, -0.96, 29.22], [-4.27, -1.03, 29.17], [-8.58, 1.5, 29.29], [-5.66, 1.53, 29.19], [-4.13, 0.65, 27.15], [-7.22, 0.68, 27.16], [-5.73, 3.1, 26.23], [-5.75, -1.84, 27.05]], "relaxed_positions_A": [[-5.71, 3.28, 7.07], [-8.65, 1.59, 7.45], [-2.75, 1.71, 7.52], [-7.18, -2.41, 8.15], [-4.18, -2.41, 7.87], [-8.53, -0.07, 8.15], [-4.41, 2.51, 7.86], [-9.87, -2.41, 8.19], [-2.88, -0.14, 7.85], [-2.87, 4.93, 8.18], [-5.69, 0.01, 8.19], [-4.37, -0.79, 9.16], [-4.16, 4.18, 9.18], [-5.72, 1.55, 9.16], [-9.93, -0.8, 9.05], [-7.17, -0.85, 9.02], [-8.51, -3.26, 9.05], [-2.85, -1.64, 9.94], [-8.52, -1.63, 10.13], [-6.94, 0.78, 10.29], [-7.32, -4.22, 10.28], [-5.65, -1.46, 10.29], [-1.31, 0.7, 10.28], [-4.38, 0.76, 10.23], [-2.9, 3.45, 10.28], [-8.59, 1.62, 10.86], [-2.81, 1.67, 10.91], [-8.54, -4.93, 11.46], [-5.72, -0.01, 11.48], [-5.7, 3.29, 11.97], [-8.55, -1.65, 12.02], [-4.43, -0.73, 12.7], [-1.27, -0.73, 12.7], [-5.7, 1.47, 12.7], [-10.13, -0.73, 12.7], [-6.97, -0.73, 12.7], [-8.55, -3.47, 12.7], [-5.7, -3.29, 12.83], [-2.85, 1.65, 12.83], [-1.43, 0.82, 13.8], [-7.13, -4.11, 13.8], [-2.85, 3.29, 13.8], [-7.13, 0.82, 13.8], [-4.28, 0.82, 13.8], [-5.7, -1.65, 13.8], [0.0, 0.0, 14.78], [-5.7, 0.0, 14.78], [-4.12, 2.38, 14.9], [-4.43, -2.56, 14.9], [-2.85, 0.18, 14.9], [-6.97, -2.56, 14.9], [-1.58, 2.38, 14.9], [-8.55, 0.18, 14.9], [-2.85, -1.65, 15.55], [-8.55, -1.65, 15.55], [-5.7, -3.29, 16.13], [-2.85, 1.65, 16.13], [0.0, 0.0, 16.71], [-5.7, 0.0, 16.71], [-1.58, 0.91, 17.36], [-6.97, -4.03, 17.36], [-2.85, 3.11, 17.36], [-7.28, 0.91, 17.36], [-4.12, 0.91, 17.36], [-5.7, -1.82, 17.36], [-2.85, -1.65, 17.48], [-8.55, -1.65, 17.48], [-7.13, -2.47, 18.46], [-4.28, -2.47, 18.46], [-8.55, 0.0, 18.46], [-4.28, 2.47, 18.46], [-1.43, 2.47, 18.46], [-2.85, 0.0, 18.46], [-5.7, -3.29, 19.43], [-2.85, 1.65, 19.43], [-9.82, -0.91, 19.56], [-1.58, -0.91, 19.56], [-8.55, -3.11, 19.56], [-4.12, -0.91, 19.56], [-7.28, -0.91, 19.56], [-5.7, 1.82, 19.56], [-8.55, -4.93, 20.25], [-5.7, -0.0, 20.08], [-5.67, 3.3, 20.74], [-8.58, -1.68, 20.79], [-5.73, -3.31, 21.35], [-2.82, 1.66, 21.37], [-7.3, -2.41, 22.05], [-6.96, 2.56, 21.95], [-8.6, -0.2, 22.05], [-4.43, 2.58, 21.98], [-9.8, -2.39, 22.09], [-2.8, -0.18, 22.04], [-8.55, -4.86, 22.23], [-5.7, -0.01, 21.98], [-4.27, -0.83, 22.96], [-4.25, 4.12, 23.2], [-5.69, 1.63, 22.95], [-10.01, -0.82, 23.23], [-7.13, -0.83, 22.97], [-8.56, -3.31, 23.27], [-5.73, 3.22, 24.19], [-8.53, -1.66, 24.26], [-6.96, 0.71, 23.99], [-10.04, 0.76, 24.39], [-5.7, -1.46, 24.0], [-1.34, 0.73, 24.4], [-4.46, 0.7, 24.0], [-2.86, 3.39, 24.08], [-8.37, 1.73, 24.69], [-3.01, 1.66, 24.66], [-5.71, -0.01, 25.13], [-10.05, 0.76, 36.08], [-1.33, 0.76, 36.08], [-8.54, -1.85, 36.07], [-2.84, 3.18, 36.18], [-4.25, 3.99, 33.84], [-9.99, -0.95, 33.84], [-2.84, 1.56, 33.84], [-8.54, -3.4, 33.78], [-10.0, 0.72, 31.49], [-1.39, 0.72, 31.49], [-8.54, -1.79, 31.49], [-2.84, 3.18, 31.49], [-4.28, 3.94, 29.05], [-9.98, -0.92, 29.09], [-2.75, 1.53, 29.28], [-8.55, -3.42, 28.98], [-10.07, 0.58, 26.44], [-1.31, 0.55, 26.44], [-8.51, -1.73, 26.27], [-2.81, 3.02, 26.99], [-4.35, 0.76, 36.08], [-7.04, 0.76, 36.08], [-5.69, 3.09, 36.07], [-5.69, -1.75, 36.18], [-7.1, -0.95, 33.84], [-4.29, -0.95, 33.84], [-8.54, 1.56, 33.84], [-5.69, 1.53, 33.78], [-4.3, 0.72, 31.49], [-7.09, 0.72, 31.49], [-5.69, 3.15, 31.49], [-5.69, -1.76, 31.49], [-7.11, -0.97, 29.25], [-4.28, -1.07, 29.21], [-8.63, 1.52, 29.32], [-5.67, 1.53, 29.27], [-4.16, 0.67, 27.22], [-7.21, 0.73, 27.22], [-5.71, 3.11, 26.23], [-5.74, -1.81, 27.09]], "largest_force_eV_per_A": 0.026}, "notes_on_the_results": {"warnings": ["The slab of MgAl₂O₄ carries a field, by which its levels are put 1.88 eV lower at the interface than in its middle. The values are less sure for that.", "Alone, the slab of MgAl₂O₄ has states deep in its gap, as a face that isn't fully reconstructed does. Its bare levels, the dipole and the work may therefore be far from a real surface's, and so may the line-up where the crystals hardly bond."]}, "run_times": ["structure search with the learned potential PET-MAD and D3 (152 atoms): 550 s on 16 vCPUs (AMD EPYC).", "r²SCAN+rVV10 potentials and edges of a bulk crystal in our DFT code (14 atoms): 4 s on 16 vCPUs (AMD EPYC).", "HSE06 band edges of a bulk crystal in our DFT code (14 atoms): 11 s on 16 vCPUs (Intel Xeon).", "r²SCAN+rVV10 relaxation of a slab in our DFT code, 3 runs (40 to 152 atoms): 58 to 323 s each on 16 vCPUs (AMD EPYC).", "r²SCAN+rVV10 single point of a slab in our DFT code, 3 runs (40 to 152 atoms): 43 to 338 s each on 16 vCPUs (AMD EPYC)."]}